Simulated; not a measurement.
{"material": "R-3m Ba₃As₂O₈(0001) on I-42d SiO₂(101)", "family": "junctions of semiconductors and insulators", "design": {"substrate": "SiO2 I-42d", "film": "Ba3As2O8", "fit": 1}, "method": "One abrupt interface between two stoichiometric slabs in vacuum, at 0 K, with the film strained to the substrate. Indices are on the axes of each space group's standard setting. Each crystal was relaxed beforehand in r²SCAN+rVV10 in VASP. The learned potential PET-MAD ranked its faces and endings, and with D3 chose the arrangement, and but for magnetic metals and some other magnets set the film's thinning and inner displacements and each slab's far face, which DFT holds as they are. r²SCAN+rVV10 in our DFT code (PAW, 480 eV, dipole correction) relaxed up to 6 Å on each side of the interface, and the same atoms of each slab alone, for up to three pairs of endings. The values are those of the pair with the highest work of separation less the cost of its two cuts, which is the potential's less what the bare slabs gain in DFT. That pair's bare substrate is then looked up in a table, made once beforehand, of the slabs that this library's calculations relaxed for the same cut of that face. The lowest in the same cell and on the same k-mesh is taken, unless one on another mesh, or in a smaller cell that tiles this one, is clearly lower. Any with more paired anions is passed over. The table's slab is run as it stands, in this cell and on this k-mesh, and here it's 0.64 J/m² lower than the search's own. So the work of separation, the substrate's bare levels and the dipole are that slab's. The bare film is the search's own, and may not be its lowest. The film is then joined to that slab again, as it is wherever under 0.5 J/m² of work is left. On that build the new cell ends 0.57 J/m² below the first, so it's reported, and its positions from the learned potential are that placing's. The single points of both bare slabs are then that build's too, as are the bulk runs that line the slabs up. HSE06's edges are from an earlier build, and keep the places that they have there against the middle of r²SCAN+rVV10's gap. Band edges are those of the unstrained bulk crystals in HSE06, plus any spin–orbit shift, lined up by the atoms' potentials in each slab's middle, and followed to the interface along any field there. The spin–orbit shifts of Ba₃As₂O₈ are from r²SCAN in VASP.", "check_against_measurements": {"summary": "The valence offsets were compared with published measurements on 103 pairs, whatever face was measured, and the conduction offsets on 40, many of them derived from measured gaps. They were 0.91 and 0.93 eV off (root mean square). Half of the valence offsets were within 0.38 eV, but 19 missed by over 1 eV, and the worst by 3.9 eV. Sorted afterwards, those with a face that is said to be made neutral by a partly filled plane, or with a warning of a field, did no better than predicting no change, and those with a gap of over 6 eV were about 1.2 eV off. The work and the dipole are unchecked. About a fifth of the library was added after this comparison: most of its magnets, ordered alloys and semimetals, every crystal of over 24 atoms, and those with Pr, Nd or a noble gas.", "properties": {"valence offset": {"bar": "missed, with a mean error in a change of 0.92 eV, against a bar of 0.35 and 1.76 for predicting no change", "least_change_taken_as_resolved": "0.95 eV"}, "conduction offset": {"bar": "missed, with a mean error in a change of 0.70 eV, against a bar of 0.35 and 1.42 for predicting no change", "least_change_taken_as_resolved": "0.95 eV"}}}, "known_limit": "Our DFT code often warns that a k-mesh, which is shifted off Γ, lacks the crystal's symmetry. For 107 bulk crystals with that warning, the HSE06 gaps were within 0.1 eV of VASP's. Its effect on the slabs is untested.", "warnings": ["Nothing tests how far the two crystals would react in time, or whether this interface could be grown. Other faces, endings or oxygen contents can give very different values."], "caution": "Some of these results are doubtful; see the notes after them.", "substrate": {"formula": "SiO2", "space_group": "I-42d", "lattice_lengths_A": [4.886, 4.886, 7.298], "face": "(101)", "cells_in_the_ending": 2, "outer_planes_before_relaxing": "O, O at 0.4 Å, Si₂O at 0.9 Å, O₂ at 2.5 Å", "on_the_relaxed_bare_face": "each element's outermost atom lies at a depth of 0.0 Å for O and 1.2 Å for Si", "hse06_gap_eV": 7.83, "r2scan_rvv10_gap_without_spin_orbit_coupling_eV": 6.54, "spin_orbit_coupling_included": false, "bare_ionisation_energy_eV": 9.41, "bare_electron_affinity_eV": 1.58}, "film": {"formula": "Ba3As2O8", "space_group": "R-3m", "lattice_lengths_A": [5.752, 5.752, 21.204], "face": "(0001)", "cells_in_the_ending": 1, "outer_planes_before_relaxing": "Ba, O₃ at 0.6 Å, As at 1.1 Å, BaO₂ at 2.7 Å", "on_the_relaxed_bare_face": "each element's outermost atom lies at a depth of 0.0 Å for Ba, 0.4 Å for O and 1.0 Å for As", "note": "The lattice lengths are the unstrained crystal's, and the bare levels the strained film's.", "hse06_gap_eV": 6.27, "r2scan_rvv10_gap_without_spin_orbit_coupling_eV": 5.09, "spin_orbit_coupling_included": true, "bare_ionisation_energy_eV": 5.71, "bare_electron_affinity_eV": -0.56}, "fit": "3 cells of Ba₃As₂O₈(0001) on 4 of SiO₂(101), with [1-100] along [010], in 85.8 Å² and 237 atoms; the film is strained by +1.8% and −1.9% in the plane and +0.4% along its normal", "values": {"valence_offset_eV": 3.73, "conduction_offset_eV": 2.18, "work_of_separation_J_per_m2": 0.14, "shortest_distance_across_A": 2.87, "interface_dipole_eV": 0.03, "alignment": "staggered (type II), with the lower conduction edge in SiO₂ and the higher valence edge in Ba₃As₂O₈"}, "standard_errors": {}, "definitions": {"valence_offset_eV": "The film's valence edge less the substrate's.", "conduction_offset_eV": "The film's conduction edge less the substrate's.", "work_of_separation_J_per_m2": "The energy to part the interface into two relaxed slabs, with the film still strained.", "shortest_distance_across_A": "The shortest distance between an atom of the substrate and one of the film.", "interface_dipole_eV": "How far joining raises the film's levels against the substrate's, from where a common vacuum level puts them."}, "search": ["the learned potential PET-MAD, with D3's dispersion, relaxed 64 placings of 2 pairs of endings, and has a work of separation of 0.60 J/m² for the first joined cell, against its own bare slabs", "SiO₂(101) is made neutral by a partly filled outer plane, and ends, before relaxing and in 2 cells of its face, in O, O at 0.4 Å, Si₂O at 0.9 Å, O₂ at 2.5 Å", "Ba₃As₂O₈ ends, before relaxing and in one cell of its face, in Ba, O₃ at 0.6 Å, As at 1.1 Å, BaO₂ at 2.7 Å"], "other_endings": ["with SiO₂ ending in O, Si₂O₂ at 1.6 Å, O₂ at 2.0 Å, Si₂O₂ at 2.5 Å, the search's own cells rank 0.04 J/m² behind in the same DFT, and that pair was taken no further"], "bonding": "shortest distance across 2.87 Å (Ba–O, the film's atom first); contacts within 1.17 times their covalent radii and 0.7 Å of both atoms' shortest: Ba–O 2.3 per nm² at 2.87–2.94 Å", "structure": {"cell_A": [[-9.771, 0.0, 0.0], [-4.886, -8.782, 0.0], [0.0, 0.0, 56.0]], "symbols": "O O O Si Si O O Si Si O O O O O O Si Si O O Si Si O O O O O O Si Si O O Si Si O O O O O O Si Si O O Si Si O O O O O O Si Si O O Si Si O O O O O O Si Si O O Si Si O O O O O O Si Si O O Si Si O O O O O O Si Si O O Si Si O O O O O O Si Si O O Si Si O O O O O O Si Si O O Si Si O O O Ba O O O As O Ba O As O O O Ba Ba O O O As O Ba O As O O O Ba Ba O O O As O Ba O As O O O Ba Ba O O O As O Ba O As O O O Ba Ba O O O As O Ba O As O O O Ba Ba O O O As O Ba O As O O O Ba Ba O O O As O Ba O As O O O Ba Ba O O O As O Ba O As O O O Ba Ba O O O As O Ba O As O O O Ba", "substrate_atoms": 120, "positions_from_the_learned_potential_A": [[-6.3, -6.92, 6.75], [-8.24, -8.44, 8.06], [-10.79, -8.55, 8.94], [-6.86, -7.49, 8.04], [-4.39, -0.12, 9.13], [-7.19, -6.42, 9.3], [-9.21, -1.66, 9.65], [-9.93, -2.28, 10.97], [-7.55, -6.69, 10.81], [-6.27, -3.33, 10.82], [-8.85, -7.89, 10.74], [-7.99, -5.33, 11.54], [-5.64, -0.98, 11.76], [-8.73, -2.9, 11.83], [-6.38, -7.28, 11.76], [-7.43, -3.83, 11.86], [-5.13, -8.26, 11.95], [-6.8, -3.68, 13.34], [-9.24, -8.07, 13.34], [-9.77, -8.15, 14.87], [-7.33, -3.76, 14.87], [-6.11, -0.42, 14.93], [-8.55, -4.81, 14.93], [-7.86, -2.32, 15.37], [-5.41, -6.72, 15.37], [-8.55, -8.62, 15.81], [-6.11, -4.23, 15.81], [-7.33, -0.89, 15.88], [-4.89, -5.28, 15.88], [-6.8, -0.97, 17.4], [-9.24, -5.36, 17.4], [-9.77, -5.44, 18.92], [-7.33, -1.04, 18.92], [-6.11, -6.49, 18.99], [-8.55, -2.1, 18.99], [-7.86, -8.39, 19.43], [-5.41, -4.0, 19.43], [-8.55, -5.9, 19.87], [-6.11, -1.51, 19.87], [-7.33, -6.95, 19.94], [-4.89, -2.56, 19.94], [-6.8, -7.03, 21.46], [-9.24, -2.64, 21.46], [-9.21, -2.47, 23.07], [-7.31, -6.82, 22.97], [-5.25, -3.56, 23.81], [-8.8, -7.42, 23.09], [-7.14, -5.24, 23.28], [-4.84, -1.03, 23.52], [-7.69, -2.68, 23.58], [-6.37, -7.69, 23.95], [-6.79, -3.9, 24.11], [-4.88, -8.3, 24.05], [-6.99, -4.11, 25.74], [-9.43, -8.22, 25.67], [-9.56, -6.73, 26.31], [-7.54, -5.53, 26.31], [-8.73, -5.85, 25.2], [-6.21, -6.4, 26.58], [-3.67, -6.13, 27.5], [-11.19, -6.92, 6.75], [-13.12, -8.44, 8.06], [-5.91, -8.55, 8.94], [-11.75, -7.49, 8.04], [-9.27, -0.12, 9.13], [-12.08, -6.42, 9.3], [-4.33, -1.66, 9.65], [-5.05, -2.28, 10.97], [-12.43, -6.69, 10.81], [-11.16, -3.33, 10.82], [-13.74, -7.89, 10.74], [-3.1, -5.33, 11.54], [-0.75, -0.98, 11.76], [-3.85, -2.9, 11.83], [-11.27, -7.28, 11.76], [-2.54, -3.83, 11.86], [-10.02, -8.26, 11.95], [-11.69, -3.68, 13.34], [-14.13, -8.07, 13.34], [-4.89, -8.15, 14.87], [-2.44, -3.76, 14.87], [-1.22, -0.42, 14.93], [-3.66, -4.81, 14.93], [-2.97, -2.32, 15.37], [-10.3, -6.72, 15.37], [-13.44, -8.62, 15.81], [-10.99, -4.23, 15.81], [-2.44, -0.89, 15.88], [-9.77, -5.28, 15.88], [-1.92, -0.97, 17.4], [-4.36, -5.36, 17.4], [-4.89, -5.44, 18.92], [-2.44, -1.04, 18.92], [-10.99, -6.49, 18.99], [-3.66, -2.1, 18.99], [-12.74, -8.39, 19.43], [-10.3, -4.0, 19.43], [-3.66, -5.9, 19.87], [-1.22, -1.51, 19.87], [-12.21, -6.95, 19.94], [-9.77, -2.56, 19.94], [-11.69, -7.03, 21.46], [-4.36, -2.64, 21.46], [-4.32, -2.47, 23.07], [-12.19, -6.82, 22.97], [-10.13, -3.56, 23.82], [-13.68, -7.42, 23.09], [-12.01, -5.24, 23.29], [-9.73, -1.02, 23.52], [-2.81, -2.68, 23.58], [-11.25, -7.69, 23.95], [-11.67, -3.9, 24.11], [-9.76, -8.3, 24.05], [-11.87, -4.11, 25.74], [-14.32, -8.22, 25.67], [-4.68, -6.73, 26.31], [-12.42, -5.53, 26.31], [-3.84, -5.84, 25.2], [-11.1, -6.41, 26.58], [-8.56, -6.13, 27.5], [-7.33, -1.81, 49.25], [-2.41, -1.9, 48.85], [-9.75, -3.16, 48.78], [-9.87, -0.41, 48.8], [-10.61, -1.82, 48.22], [-7.31, -1.81, 46.79], [-8.97, -4.75, 46.73], [-10.67, -1.81, 46.52], [-7.35, -1.82, 45.1], [-10.65, -4.66, 44.52], [-8.22, -6.32, 44.55], [-8.08, -3.25, 44.55], [-10.61, -1.83, 43.97], [-8.99, -4.74, 42.31], [-8.95, -1.91, 41.76], [-1.6, -0.25, 41.73], [-11.52, -3.32, 41.73], [-7.36, -1.82, 41.16], [-8.95, -4.74, 39.72], [-10.61, -1.82, 39.59], [-12.28, -4.75, 39.46], [-8.98, -4.74, 38.03], [-7.39, -4.66, 37.42], [-9.85, -3.39, 37.46], [-9.71, -6.18, 37.46], [-7.35, -1.83, 36.88], [-10.61, -1.82, 35.22], [-10.59, -4.76, 34.67], [-8.19, -6.13, 34.65], [-8.21, -3.36, 34.63], [-9.0, -4.75, 34.1], [-10.55, -1.85, 32.65], [-7.39, -1.8, 32.47], [-9.03, -4.78, 32.41], [-10.62, -1.82, 30.96], [-9.06, -1.74, 30.31], [-1.72, -0.47, 30.41], [-11.38, -3.22, 30.37], [-9.02, -4.76, 29.95], [-12.22, -4.73, 49.25], [-7.29, -4.83, 48.85], [-4.86, -6.09, 48.78], [-4.98, -3.34, 48.8], [-5.73, -4.75, 48.22], [-12.2, -4.74, 46.79], [-13.86, -7.68, 46.73], [-5.78, -4.73, 46.52], [-12.23, -4.74, 45.1], [-5.76, -7.58, 44.52], [-8.22, -0.47, 44.55], [-12.97, -6.18, 44.55], [-5.73, -4.75, 43.97], [-13.87, -7.67, 42.31], [-4.07, -4.84, 41.76], [-6.49, -3.18, 41.73], [-6.63, -6.25, 41.73], [-12.25, -4.75, 41.16], [-13.83, -7.67, 39.72], [-5.73, -4.75, 39.59], [-7.39, -7.68, 39.46], [-13.86, -7.67, 38.03], [-12.28, -7.58, 37.42], [-4.96, -6.32, 37.46], [-9.71, -0.32, 37.46], [-12.24, -4.75, 36.88], [-5.73, -4.74, 35.22], [-5.71, -7.69, 34.67], [-8.19, -0.27, 34.65], [-13.09, -6.28, 34.63], [-13.89, -7.68, 34.1], [-5.66, -4.78, 32.65], [-12.28, -4.73, 32.47], [-13.92, -7.7, 32.41], [-5.74, -4.75, 30.96], [-4.18, -4.66, 30.31], [-6.61, -3.4, 30.41], [-6.49, -6.15, 30.37], [-13.91, -7.69, 29.95], [-7.33, -7.66, 49.25], [-12.18, -7.76, 48.85], [-4.86, -0.24, 48.78], [-9.87, -6.27, 48.8], [-10.61, -7.68, 48.22], [-7.31, -7.67, 46.79], [-4.09, -1.83, 46.73], [-10.67, -7.66, 46.52], [-7.35, -7.67, 45.1], [-5.76, -1.73, 44.52], [-3.34, -3.39, 44.55], [-3.2, -0.32, 44.55], [-10.61, -7.68, 43.97], [-4.1, -1.82, 42.31], [-8.95, -7.77, 41.76], [-11.38, -6.1, 41.73], [-6.63, -0.39, 41.73], [-7.36, -7.68, 41.16], [-4.06, -1.82, 39.72], [-10.61, -7.68, 39.59], [-7.39, -1.82, 39.46], [-4.09, -1.82, 38.03], [-2.51, -1.73, 37.42], [-4.96, -0.47, 37.46], [-4.83, -3.25, 37.46], [-7.35, -7.68, 36.88], [-10.61, -7.67, 35.22], [-5.71, -1.83, 34.67], [-3.3, -3.2, 34.65], [-3.32, -0.43, 34.63], [-4.12, -1.82, 34.1], [-10.55, -7.71, 32.65], [-7.39, -7.66, 32.47], [-4.15, -1.85, 32.41], [-10.62, -7.67, 30.96], [-9.06, -7.59, 30.31], [-11.49, -6.33, 30.41], [-6.49, -0.29, 30.37], [-4.14, -1.83, 29.95]], "relaxed_positions_A": [[-6.3, -6.92, 6.75], [-8.24, -8.44, 8.06], [-10.79, -8.55, 8.94], [-6.86, -7.49, 8.04], [-4.39, -0.12, 9.13], [-7.19, -6.42, 9.3], [-9.21, -1.66, 9.65], [-9.93, -2.28, 10.97], [-7.55, -6.69, 10.81], [-6.27, -3.33, 10.82], [-8.85, -7.89, 10.74], [-7.99, -5.33, 11.54], [-5.64, -0.98, 11.76], [-8.73, -2.9, 11.83], [-6.38, -7.28, 11.76], [-7.43, -3.83, 11.86], [-5.13, -8.26, 11.95], [-6.8, -3.68, 13.34], [-9.24, -8.07, 13.34], [-9.77, -8.15, 14.87], [-7.33, -3.76, 14.87], [-6.11, -0.42, 14.93], [-8.55, -4.81, 14.93], [-7.86, -2.32, 15.37], [-5.41, -6.72, 15.37], [-8.55, -8.62, 15.81], [-6.11, -4.23, 15.81], [-7.33, -0.89, 15.88], [-4.89, -5.28, 15.88], [-6.8, -0.97, 17.4], [-9.24, -5.36, 17.4], [-9.77, -5.44, 18.92], [-7.33, -1.04, 18.92], [-6.11, -6.49, 18.99], [-8.55, -2.1, 18.99], [-7.86, -8.39, 19.43], [-5.41, -4.0, 19.43], [-8.55, -5.9, 19.87], [-6.11, -1.51, 19.87], [-7.33, -6.95, 19.94], [-4.89, -2.56, 19.94], [-6.8, -7.03, 21.46], [-9.24, -2.64, 21.46], [-9.21, -2.47, 23.06], [-7.32, -6.81, 22.96], [-5.25, -3.57, 23.8], [-8.81, -7.43, 23.09], [-7.15, -5.24, 23.28], [-4.81, -1.04, 23.55], [-7.69, -2.67, 23.56], [-6.37, -7.69, 23.93], [-6.79, -3.9, 24.09], [-4.88, -8.3, 24.02], [-7.0, -4.09, 25.72], [-9.43, -8.22, 25.68], [-9.58, -6.72, 26.32], [-7.55, -5.5, 26.28], [-8.75, -5.85, 25.19], [-6.25, -6.42, 26.53], [-3.71, -6.21, 27.48], [-11.19, -6.92, 6.75], [-13.12, -8.44, 8.06], [-5.91, -8.55, 8.94], [-11.75, -7.49, 8.04], [-9.27, -0.12, 9.13], [-12.08, -6.42, 9.3], [-4.33, -1.66, 9.65], [-5.05, -2.28, 10.97], [-12.43, -6.69, 10.81], [-11.16, -3.33, 10.82], [-13.74, -7.89, 10.74], [-3.1, -5.33, 11.54], [-0.75, -0.98, 11.76], [-3.85, -2.9, 11.83], [-11.27, -7.28, 11.76], [-2.54, -3.83, 11.86], [-10.02, -8.26, 11.95], [-11.69, -3.68, 13.34], [-14.13, -8.07, 13.34], [-4.89, -8.15, 14.87], [-2.44, -3.76, 14.87], [-1.22, -0.42, 14.93], [-3.66, -4.81, 14.93], [-2.97, -2.32, 15.37], [-10.3, -6.72, 15.37], [-13.44, -8.62, 15.81], [-10.99, -4.23, 15.81], [-2.44, -0.89, 15.88], [-9.77, -5.28, 15.88], [-1.92, -0.97, 17.4], [-4.36, -5.36, 17.4], [-4.89, -5.44, 18.92], [-2.44, -1.04, 18.92], [-10.99, -6.49, 18.99], [-3.66, -2.1, 18.99], [-12.74, -8.39, 19.43], [-10.3, -4.0, 19.43], [-3.66, -5.9, 19.87], [-1.22, -1.51, 19.87], [-12.21, -6.95, 19.94], [-9.77, -2.56, 19.94], [-11.69, -7.03, 21.46], [-4.36, -2.64, 21.46], [-4.31, -2.48, 23.07], [-12.18, -6.83, 22.98], [-10.12, -3.54, 23.84], [-13.68, -7.4, 23.09], [-11.97, -5.27, 23.32], [-9.73, -1.01, 23.49], [-2.8, -2.71, 23.58], [-11.26, -7.74, 23.94], [-11.65, -3.91, 24.14], [-9.76, -8.31, 24.06], [-11.87, -4.11, 25.77], [-14.32, -8.22, 25.63], [-4.71, -6.72, 26.26], [-12.45, -5.53, 26.33], [-3.87, -5.79, 25.21], [-11.12, -6.42, 26.58], [-8.59, -6.05, 27.48], [-7.33, -1.8, 49.27], [-2.41, -1.9, 48.87], [-9.75, -3.16, 48.8], [-9.87, -0.41, 48.82], [-10.61, -1.82, 48.24], [-7.31, -1.81, 46.81], [-8.97, -4.75, 46.75], [-10.66, -1.8, 46.54], [-7.35, -1.81, 45.12], [-10.65, -4.65, 44.54], [-8.22, -6.32, 44.57], [-8.08, -3.24, 44.57], [-10.61, -1.82, 43.99], [-8.98, -4.74, 42.33], [-8.95, -1.91, 41.78], [-1.6, -0.24, 41.75], [-11.52, -3.32, 41.75], [-7.36, -1.82, 41.18], [-8.95, -4.74, 39.74], [-10.61, -1.82, 39.61], [-12.28, -4.75, 39.48], [-8.98, -4.74, 38.05], [-7.39, -4.65, 37.44], [-9.85, -3.39, 37.48], [-9.71, -6.17, 37.48], [-7.35, -1.82, 36.9], [-10.61, -1.81, 35.24], [-10.59, -4.76, 34.7], [-8.19, -6.13, 34.69], [-8.21, -3.35, 34.66], [-9.0, -4.75, 34.13], [-10.55, -1.87, 32.66], [-7.4, -1.81, 32.49], [-9.02, -4.78, 32.45], [-10.62, -1.82, 30.97], [-9.06, -1.77, 30.32], [-1.7, -0.45, 30.43], [-11.41, -3.2, 30.37], [-9.03, -4.73, 29.99], [-12.22, -4.73, 49.27], [-7.29, -4.83, 48.87], [-4.86, -6.09, 48.8], [-4.98, -3.34, 48.82], [-5.73, -4.74, 48.24], [-12.2, -4.73, 46.81], [-13.86, -7.68, 46.75], [-5.78, -4.73, 46.54], [-12.23, -4.74, 45.12], [-5.76, -7.58, 44.54], [-8.22, -0.46, 44.57], [-12.97, -6.17, 44.57], [-5.72, -4.75, 43.99], [-13.87, -7.67, 42.33], [-4.06, -4.84, 41.78], [-6.49, -3.17, 41.75], [-6.63, -6.24, 41.75], [-12.25, -4.75, 41.18], [-13.83, -7.67, 39.74], [-5.73, -4.75, 39.61], [-7.39, -7.67, 39.48], [-13.86, -7.67, 38.05], [-12.28, -7.58, 37.44], [-4.96, -6.32, 37.48], [-9.71, -0.32, 37.48], [-12.24, -4.75, 36.9], [-5.73, -4.74, 35.24], [-5.7, -7.68, 34.69], [-8.19, -0.27, 34.68], [-13.09, -6.27, 34.66], [-13.89, -7.67, 34.12], [-5.68, -4.77, 32.66], [-12.28, -4.72, 32.49], [-13.91, -7.69, 32.44], [-5.73, -4.73, 30.96], [-4.16, -4.64, 30.34], [-6.59, -3.38, 30.4], [-6.48, -6.13, 30.36], [-13.89, -7.69, 29.98], [-7.33, -7.66, 49.27], [-12.18, -7.75, 48.87], [-4.86, -0.23, 48.8], [-9.87, -6.26, 48.82], [-10.61, -7.67, 48.24], [-7.31, -7.66, 46.81], [-4.08, -1.82, 46.75], [-10.66, -7.66, 46.54], [-7.35, -7.67, 45.12], [-5.76, -1.72, 44.54], [-3.33, -3.39, 44.57], [-3.2, -0.32, 44.57], [-10.61, -7.68, 43.99], [-4.1, -1.81, 42.33], [-8.95, -7.76, 41.78], [-11.37, -6.1, 41.75], [-6.63, -0.39, 41.75], [-7.36, -7.68, 41.18], [-4.06, -1.81, 39.74], [-10.61, -7.67, 39.61], [-7.39, -1.82, 39.48], [-4.09, -1.81, 38.05], [-2.5, -1.72, 37.44], [-4.96, -0.46, 37.48], [-4.82, -3.24, 37.48], [-7.35, -7.68, 36.9], [-10.61, -7.67, 35.24], [-5.7, -1.83, 34.69], [-3.3, -3.2, 34.67], [-3.32, -0.42, 34.64], [-4.12, -1.82, 34.11], [-10.54, -7.69, 32.67], [-7.39, -7.63, 32.48], [-4.15, -1.85, 32.42], [-10.61, -7.67, 30.98], [-9.06, -7.65, 30.32], [-11.45, -6.3, 30.42], [-6.52, -0.27, 30.4], [-4.14, -1.81, 29.97]], "largest_force_eV_per_A": 0.016}, "notes_on_the_results": {"warnings": ["Alone, the slab of SiO₂ has states deep in its gap, as a face that isn't fully reconstructed does. Its bare levels, the dipole and the work may therefore be far from a real surface's, and so may the line-up where the crystals hardly bond.", "The joined cell has rearranged, moving an atom of O in SiO₂ by 3.2 Å, and another search could end elsewhere.", "Alone, the slab of SiO₂ has rearranged, moving an atom of O by 3.2 Å, much as in the joined cell. Its bare levels are that slab's, and the work is measured against it.", "In the joined cell, through much of the slab of SiO₂, some distances between neighbours have changed by about 0.6 Å beyond any strain, so it may no longer have the structure that is named.", "The comparison with measurements had each search's own bare slabs and joined cell, so it doesn't test a work that is found this way."]}, "run_times": ["structure search with the learned potential PET-MAD and D3 (237 atoms): 1,014 s on 16 vCPUs (AMD EPYC).", "r²SCAN+rVV10 potentials and edges of a bulk crystal in our DFT code, 2 runs (6 to 13 atoms): 6 to 8 s each on 16 vCPUs (AMD EPYC).", "HSE06 band edges of a bulk crystal in our DFT code, 2 runs (6 to 13 atoms): 8 to 15 s each on 16 vCPUs (AMD EPYC).", "r²SCAN+rVV10 relaxation of a slab in our DFT code, 5 runs (117 to 237 atoms): 106 to 1,948 s each on 16 vCPUs (AMD EPYC, Intel Xeon).", "r²SCAN+rVV10 single point of a slab in our DFT code, 2 runs (237 atoms): 372 to 437 s each on 60 vCPUs (Intel Xeon).", "r²SCAN+rVV10 single point of a slab in our DFT code, 3 runs (117 to 120 atoms): 105 to 329 s each on 16 vCPUs (Intel Xeon).", "r²SCAN+rVV10 single point of the table's slab in our DFT code (120 atoms): 81 s on 16 vCPUs (AMD EPYC).", "r²SCAN+rVV10 single point of a slab in our DFT code, 2 runs (237 atoms): 379 to 397 s each on 32 vCPUs (Intel Xeon).", "r²SCAN+rVV10 single point of a slab in our DFT code, 2 runs (117 to 120 atoms): 80 to 182 s each on 16 vCPUs (Intel Xeon).", "potentials and band edges of a bulk crystal in our DFT code, in r²SCAN+rVV10, 2 runs (6 to 13 atoms): 9 to 18 s each on 16 vCPUs (AMD EPYC, Intel Xeon).", "search of a film's placings with the learned potential PET-MAD and D3 (237 atoms): 117 s on 16 vCPUs (AMD EPYC).", "r²SCAN+rVV10 relaxation of a slab in our DFT code (237 atoms): 154 s on 32 vCPUs (AMD EPYC).", "HSE06 band edges of SiO₂, at listed points and over the zone, in our DFT code (6 atoms): 9 s on 16 vCPUs (AMD EPYC).", "HSE06 band edges of Ba₃As₂O₈, at listed points and over the zone, in our DFT code (13 atoms): 21 s on 16 vCPUs (Intel Xeon)."]}